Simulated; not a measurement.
{"film": "amorphous Ga–Zn oxide (Ga:Zn = 5:1)", "defect": "one added Cl", "series": "Added Cl atoms in amorphous Ga–Zn oxide (Ga:Zn = 5:1), from site to site", "method": "Plane-wave PAW DFT in our DFT code, at the one k-point (¼, ¼, ¼) and at the film's own fixed lattice. r²SCAN found the structures, with the middle of a smooth cutoff at 330 eV in the searches and then at 540 eV. HSE06, DD-PBE0 and HISS are single points at those structures, at 510 eV. DD-PBE0 has 1/ε∞ = 0.309 of exact exchange, by the film's calculated ε∞, and HISS is a double range-separated hybrid. An even number of electrons was relaxed without spin, and then tested for a lower magnetic state in r²SCAN, but not in the hybrids. \"HSE06, relaxed\" is no single point, but has each structure converged again in HSE06. At each charge DFT relaxed starting structures about the site. Where a first round of those gave a form of the wanted sort, with an even number of electrons, a learned potential proposed more. The lowest form of that sort was taken, which needn't be the lowest in the cell. Where hops were searched, it then settled, step by step, into any lower minimum that it reaches with its charge kept, either over less than 0.2 eV or, if that minimum is no hop away, by a way no higher than its lowest hop. The film wasn't annealed about it. Only the ion Cl⁻ was searched, between the film's atoms or in the place of an O that it pushes out. The first starts lay within about 3.5 Å of the chosen O, and were followed wherever they relaxed to. A hop moves the defect by over 1.5 Å, or changes which anions are bonded to each other. It keeps its charge all the way, and in r²SCAN has a barrier back of at least 0.15 eV. Ways on which the charge leaves for a band weren't aimed at, and don't count. A move of under 2.5 Å counts only if the ion both loses a metal and gains one. Changing places with an O was hardly searched. A hop may only cross the void that it's in, and leaving that can take several times as much, so the lowest doesn't show how mobile it is. A hop's barrier is r²SCAN's highest saddle over the start, with no zero-point energy or correction for images. Where it has several, those within 0.1 eV of that one were tested too, and some lower ones, as where its prefactor is large. Its rate adds the waiting time over any of them that lengthens the wait by a quarter or more in some method. An untested one may still be the slowest. A rate is along that one way, and counts no time in any minimum but the start. A hop's end may fall further. A single hop may be undone, so these aren't the activation energies of diffusion. Climbing-image nudged elastic bands (NEBs) ran towards the likeliest neighbouring minima. A saddle was sought at each hump, and any that converged was relaxed down both sides, until saddles, or NEBs with no hump, joined the two ends, or a few rounds had run. The lowest hops found are given, with each sort of end in turn. Rates are from harmonic transition-state theory with quantum modes and no thermal expansion, times Skodje and Truhlar's tunnelling factor for a parabolic barrier. A prefactor is one saddle's rate divided by exp(−barrier/kT), so it includes the zero-point energy, which the barrier leaves out. Every method's rate has r²SCAN's prefactor, in which any other mode within 15 cm⁻¹ of zero counts as 15. The modes are the whole cell's, at the lower cutoff. Structures and charges are r²SCAN's. A way that was still unjoined after a few rounds of NEBs was dropped, unless those put it under every joined hop, in which case more were run. In, Ga and Zn count as bonded to O, F or N within 2.65, 2.35 and 2.5 Å, and to Cl within 0.35 more. Two anions are bonded within 2.1 Å, or 2.3 with Cl. A metal's count of O leaves out an added O₂. Its bond to O is broken or made if it passes that length by 0.15 Å on both sides.", "film's_making": "The film is modelled by 8 cubic, periodic and stoichiometric cells of 174 atoms, with no surface and no hydrogen of their own. A learned potential cooled each from a melt, at 10 K/ps from 1,900 to 700 K, at no pressure. r²SCAN relaxed the cells to zero pressure, though a cube keeps a shear stress of about 1 GPa, and aged them: it put a vacancy (neutral, and +2) or a proton at each O, or a hydride beside each metal atom, relaxed, undid that and relaxed again, and kept any form that was over 0.04 eV lower with no O–O or metal–metal bond. A wider search can still find lower ones. A sputtered or ALD film isn't made so, and its structure may differ.", "known_errors": "At 14 sites of seven such defects in two compositions, r²SCAN's search was repeated with about twice the starts and paths. Two, of F and Cl in an O's place, found lower starts and hadn't ended. Of the others' 14 lowest barriers, eight stayed within 0.05 eV, and six fell, by 3 to 23%, so a lower hop is often missed. Converged again in cells four times as large, in r²SCAN at the lower cutoff, 13 barriers moved by 0.06 eV (root mean square; 4% of their mean), and one of them by about 20%. Another, which moves 26 atoms, didn't converge there. At the same structures, 94 r²SCAN barriers, none of them O₂'s, differed in VASP by 0.05 eV (root mean square; 4% of their mean), and the oxide ion's by 9%. Against the RPA at the same structures, 131 barriers of F, Cl, N₂ and the oxide ion differed by 8% in r²SCAN, 4% in HSE06, 5% in DD-PBE0 and 14% in HISS (root mean squares, over their mean of 1.3 eV). These defects' prefactors weren't tested, and nor was the harmonic approximation.", "lab_check": "We know of no measured barrier or rate that is surely this defect's, so these values are unchecked.", "cell": {"atoms": "Ga60 Zn12 O102", "side_Å": 12.86, "film's_density_g/cm³": 5.2}, "site": "cell 7, site 93, an O that was chosen at random, apart from its cell's others", "charges": [{"charge": "−1", "start": {"it_is": "a chloride ion", "its_anions": [{"atom": "Cl", "its_metals_(and_how_many_O_each_has)": "Zn at 2.24 Å (3 O), Zn at 2.45 Å (4 O)", "Bader_charge_e": -0.64}]}, "search": "42 relaxations at neighbouring places, 35 NEBs and 43 saddles, some of which may be the same", "hops": [{"hop": "Cl moves to another place", "its_move_Å": 2.33, "its_metals": {"kept": "Zn", "lost": "Zn", "gained": "Ga3"}, "saddles_on_the_way": 7, "film's_change": {"furthest_move": "O by 3.33 Å", "move_over_0.5_Å": "9 O, 1 Cl, 4 Ga and 1 Zn", "bonds_broken": "7 Ga–O and 3 Zn–O", "bonds_made": "8 Ga–O and 3 Zn–O"}, "saddle": {"its_unstable_mode_moves_most": "O", "its_anions": [{"atom": "Cl", "its_metals_(and_how_many_O_each_has)": "Zn at 2.25 Å (3 O), Zn at 2.49 Å (4 O)", "Bader_charge_e": -0.64}], "moving_O's_metals": "Ga at 1.81 Å (4 O), Ga at 1.88 Å (4 O)", "atoms_within_3.5_Å_of_the_moving_O_xyz": "O 0.00 0.00 0.00; Ga -0.82 1.52 -0.55; Ga -0.26 -0.45 1.80; Ga -1.49 -2.10 -0.20; O -0.58 -1.85 -1.81; O -2.06 -1.05 1.33; O -0.63 1.24 2.36; O -1.77 0.86 -2.09; Cl 2.33 -1.24 1.19; Ga -0.68 -0.39 -2.95; O -2.48 1.91 0.22; O -0.11 3.16 -0.62; Ga 2.14 1.35 -2.20; Ga -3.12 0.49 1.20; O 0.68 0.87 -3.23; O -0.45 -3.28 0.83; O 2.62 2.23 -0.63", "imaginary_wavenumber_cm⁻¹": 87}, "end": {"it_is": "a chloride ion", "its_anions": [{"atom": "Cl", "its_metals_(and_how_many_O_each_has)": "Ga at 2.40 Å (4 O), Ga at 2.65 Å (4 O), Ga at 2.65 Å (5 O), Zn at 2.76 Å (4 O)", "Bader_charge_e": -0.69}]}, "end_over_the_start_eV": {"r²SCAN": 0.35, "HSE06": 0.36, "DD-PBE0": 0.44, "HISS": 0.57, "HSE06, relaxed": 0.36}, "barrier_eV": {"r²SCAN": 1.63, "HSE06": 1.67, "DD-PBE0": 1.72, "HISS": 1.79, "HSE06, relaxed": 1.64}, "barrier's_range_across_methods": {"eV": 0.16, "percent_of_their_mean": 9}, "zero-point_change_eV": -0.03, "other_saddles_that_slow_it": [{"over_r²SCAN's_highest_eV": {"r²SCAN": -0.02, "HSE06": -0.01, "DD-PBE0": 0.01, "HISS": 0.04}, "imaginary_wavenumber_cm⁻¹": 82, "zero-point_change_eV": -0.06, "prefactor_THz": {"100 °C": 180.0, "250 °C": 150.0, "400 °C": 150.0}}], "rates": {"100 °C": {"prefactor_THz": 63.0, "log10_of_the_rate_per_second": {"r²SCAN": -8.3, "HSE06": -8.9, "DD-PBE0": -9.6, "HISS": -10.7, "HSE06, relaxed": -8.5}, "range_in_decades": 2.4}, "250 °C": {"prefactor_THz": 60.0, "log10_of_the_rate_per_second": {"r²SCAN": -2.0, "HSE06": -2.5, "DD-PBE0": -3.0, "HISS": -3.7, "HSE06, relaxed": -2.2}, "range_in_decades": 1.7}, "400 °C": {"prefactor_THz": 59.0, "log10_of_the_rate_per_second": {"r²SCAN": 1.4, "HSE06": 1.1, "DD-PBE0": 0.7, "HISS": 0.1, "HSE06, relaxed": 1.3}, "range_in_decades": 1.3}}, "notes": ["Its rates count the other saddle given too, while the barrier and the prefactor beside them are those of r²SCAN's highest alone. A height over it is from single points at both saddles, as the search left them, with spin tested only at a narrow gap. Relaxed HSE06 takes HSE06's.", "Much of the cell rearranges on the way, so its barrier and prefactor may depend strongly on the cell's size."]}, {"hop": "Cl moves to another place", "its_move_Å": 3.03, "its_metals": {"kept": "none", "lost": "Zn2", "gained": "GaZn"}, "saddles_on_the_way": 9, "film's_change": {"furthest_move": "O by 3.62 Å", "move_over_0.5_Å": "13 O, 1 Cl, 3 Zn and 3 Ga", "bonds_broken": "8 Ga–O and 5 Zn–O", "bonds_made": "8 Ga–O and 8 Zn–O"}, "saddle": {"its_unstable_mode_moves_most": "O", "its_anions": [{"atom": "Cl", "its_metals_(and_how_many_O_each_has)": "Zn at 2.37 Å (4 O), Ga at 2.48 Å (4 O), Ga at 2.64 Å (4 O)", "Bader_charge_e": -0.67}], "moving_O's_metals": "Ga at 1.79 Å (4 O), Zn at 1.88 Å (4 O)", "atoms_within_3.5_Å_of_the_moving_O_xyz": "O 0.00 0.00 0.00; Ga -1.36 -0.70 0.94; Zn 1.52 -0.66 -0.88; Ga -0.53 1.88 1.60; O -2.09 0.99 1.31; O 2.92 0.49 0.09; O 0.65 0.97 2.74; O -0.70 -1.75 2.33; O 1.42 2.18 -1.84; Cl -0.62 -1.92 -2.56; O 2.10 -2.48 -0.52; O -3.06 -1.18 0.28; O 0.38 3.28 0.85; O -0.96 1.10 -3.13; O 1.84 -0.37 -2.94; Ga 0.33 -0.70 3.41", "imaginary_wavenumber_cm⁻¹": 47}, "end": {"it_is": "a chloride ion", "its_anions": [{"atom": "Cl", "its_metals_(and_how_many_O_each_has)": "Zn at 2.36 Å (4 O), Ga at 2.43 Å (4 O)", "Bader_charge_e": -0.68}]}, "end_over_the_start_eV": {"r²SCAN": 1.37, "HSE06": 1.46, "DD-PBE0": 1.55, "HISS": 1.76, "HSE06, relaxed": 1.45}, "barrier_eV": {"r²SCAN": 2.24, "HSE06": 2.37, "DD-PBE0": 2.53, "HISS": 2.85, "HSE06, relaxed": 2.38}, "barrier's_range_across_methods": {"eV": 0.61, "percent_of_their_mean": 25}, "zero-point_change_eV": -0.14, "rates": {"100 °C": {"prefactor_THz": 1600.0, "log10_of_the_rate_per_second": {"r²SCAN": -15.1, "HSE06": -16.8, "DD-PBE0": -18.9, "HISS": -23.3, "HSE06, relaxed": -16.9}, "range_in_decades": 8.3}, "250 °C": {"prefactor_THz": 880.0, "log10_of_the_rate_per_second": {"r²SCAN": -6.7, "HSE06": -7.9, "DD-PBE0": -9.4, "HISS": -12.6, "HSE06, relaxed": -7.9}, "range_in_decades": 5.9}, "400 °C": {"prefactor_THz": 670.0, "log10_of_the_rate_per_second": {"r²SCAN": -2.0, "HSE06": -2.9, "DD-PBE0": -4.1, "HISS": -6.5, "HSE06, relaxed": -3.0}, "range_in_decades": 4.6}}, "notes": ["Much of the cell rearranges on the way, so its barrier and prefactor may depend strongly on the cell's size."]}], "barriers_of_the_other_hops_that_were_found,_in_r²SCAN_at_the_lower_cutoff_eV": [2.93], "notes": ["While its hops were searched, it settled 0.33 eV under the first search's lowest form, in r²SCAN, and they start from there."]}], "note_on_the_runs": "A run of rough relaxations has up to four, with the time of all and the steps of the longest.", "run_times": ["rough r²SCAN relaxations of a search, in our DFT code, 12 runs (175 atoms): 396 to 2,302 s each on 4 vCPUs (AMD EPYC, AMD EPYC 9755, Intel Xeon).", "rough r²SCAN bands, with their saddles and descents, in our DFT code, 35 runs (175 atoms): 173 to 4,761 s each on 4 vCPUs (AMD EPYC, AMD EPYC 9755, Intel Xeon).", "r²SCAN saddle search and single point, in our DFT code, 2 runs (175 atoms): 262 to 274 s each on 8 vCPUs (AMD EPYC).", "single points in HSE06, DD-PBE0, HISS, with the search for lower states, in our DFT code, 4 runs (175 atoms): 39 to 56 s each on one H100.", "HSE06 saddle search and single point, in our DFT code, 2 runs (175 atoms): 31 to 61 s each on one H100.", "r²SCAN relaxation and single point, in our DFT code, 2 runs (175 atoms): 195 to 215 s each on 8 vCPUs (AMD EPYC).", "HSE06 relaxation and single point, in our DFT code, 2 runs (175 atoms): 21 to 22 s each on one H100.", "the whole cell's rough r²SCAN force constants, by finite differences, in our DFT code, 5 runs (175 atoms): 199 to 271 s each on one H100.", "single points in r²SCAN, HSE06, DD-PBE0, HISS, with the search for lower states, in our DFT code, 4 runs (175 atoms): 41 to 63 s each on one H100."]}